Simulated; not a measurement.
{"formula": "CaPd6Bi", "space_group": "P4/mmm", "property": "plasma frequency and Fermi velocity", "method": {"name": "r²SCAN", "program": "The DFT code and BoltzTraP2 26.3.1", "known_error": "In our tests on 28 metals, its plasma frequencies missed the measured ones by 13% in the median and were mostly too high, most of all in the magnets Fe and FeSn, at 1.7 and 2.6 times the measured."}, "notes": ["BoltzTraP2 interpolated the bands from 371 irreducible k-points. The sums over the Fermi surface are at 300 K, without spin–orbit coupling. The plasma frequency is Drude's, unscreened. All electrons are taken to have one mean free path λ, which isn't calculated. Correlations that make electrons heavier are left out."], "caution": "The crystal's structure or ground state is in some doubt; see the notes after the results.", "structure": {"cell": {"a": 5.736, "c": 4.147}, "sites": [["Ca", "1a", 0, 0, 0], ["Pd", "2f", 0, 0.5, 0], ["Pd", "4k", 0.2516, 0.2516, 0.5], ["Bi", "1c", 0.5, 0.5, 0]], "relaxed_in": "r²SCAN", "starting_structure": "a guess, made by putting other elements into another crystal's structure, and relaxing or resizing it with learned potentials"}, "values": {"plasma_frequency_eV": 3.76, "rms_fermi_velocity_1e5_m_per_s": 6.12, "resistivity_times_mean_free_path_1e-16_ohm_m2": 22.9, "lowest_plasma_frequency_eV": 3.69, "highest_plasma_frequency_eV": 3.88, "resistivity_times_mean_free_path_along_best_axis_1e-16_ohm_m2": 22.7, "resistivity_times_mean_free_path_along_worst_axis_1e-16_ohm_m2": 23.3}, "ground_state": {"method": "r²SCAN", "program": "dft", "energy_above_hull_meV_per_atom": 16, "magnetic_order": "none"}, "notes_on_the_results": {"notes": ["The plasma frequency is 3.69 eV in the ab plane and 3.88 along c, with a root mean square of 3.76. On their own k-mesh, these sums have 0.25 states per eV and atom at the Fermi level.", "The resistivity times λ is 22.7 × 10⁻¹⁶ Ω m² in the ab plane and 23.3 along c, with a harmonic mean of 22.9.", "The remaining notes are on the crystal's structure and ground state.", "The crystal lies 16 meV per atom above another structure of this formula, one from our own calculations in space group Fm-3m."]}, "run_times": {"this_property": ["r²SCAN single point with band energies, 2 runs (8 atoms, 320 k-points): 16 s (bands at 64 k-points) and 18 s (bands at 150 k-points) on 4 vCPUs (AMD EPYC).", "r²SCAN single point with band energies, 3 runs (8 atoms, 320 k-points): from 9 s (bands at 371 k-points) to 13 s (bands at 320 k-points) on 16 vCPUs (AMD EPYC), summing to 34 s.", "BoltzTraP2, band interpolation and Boltzmann transport, 3 runs (8 atoms, 6 bands): from 8 s (371 irreducible k-points) to 11 s (150 irreducible k-points) on 4 vCPUs (Intel Xeon), summing to 28 s.", "Together these used 13 vCPU-minutes."]}}